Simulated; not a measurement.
{"formula": "YMg11Pt", "space_group": "C2/m", "property": "orbital make-up of the electronic states", "method": {"name": "r²SCAN, with Löwdin's projections of the states", "program": "our DFT code", "known_error": "In our tests on 61 crystals, our DFT code and VASP agreed within 0.05 eV on a centre and 1 point on a share nine times in ten, but another choice of orbitals often changes a share by 10 to 60% of itself, and typically moves a centre by 0.1 eV, or by 0.3 for an early metal's d and 0.7 for a metal's p."}, "notes": ["Our DFT code projects the states on free atoms' orbitals, made orthogonal by Löwdin's method, and our own script averages over energy, so counts and shares are approximate.", "A shell's centre is the mean energy of the middle 80% of its filled states, over all its element's atoms, and its marks are the means around their 10% and 90% points. Its count includes its share of the bonds, so a formally empty shell has one too.", "Energies are from the Fermi level, and states are counted down to −12 eV, or −17 for Y 4d. A shell may have gaps between its marks, so its centre is a mean and needn't be a level. Weight in a distant band can pull a mark far out, and the centre too.", "Densities of states are of both spins, and are converged to about 5%, except beside narrow peaks and in dips. Those at the Fermi level are averaged over about 0.1 eV, so beside a steep edge they take in its tail.", "The d shell of Y is wide enough to take in part of the neighbours' states, so its weight in the filled states and at the Fermi level can be too high.", "These states are calculated without spin–orbit coupling, which would split Pt 5d."], "caution": "Some of these results are doubtful; see the notes after them.", "structure": {"cell": {"a": 5.677, "b": 14.228, "c": 7.571, "beta": 111.11}, "sites": [["Y", "2a", 0, 0, 0], ["Mg", "2c", 0, 0, 0.5], ["Mg", "4e", 0.25, 0.25, 0], ["Mg", "8j", 0.0962, 0.3983, 0.2184], ["Mg", "8j", 0.1949, 0.1666, 0.3603], ["Pt", "2d", 0, 0.5, 0.5]], "relaxed_in": "r²SCAN", "starting_structure": "a guess, made by putting other elements into a known structure and scaling its cell"}, "values": {"filled_shells": {"Y 4d": {"electrons_per_atom": 2.7, "centre_eV": -1.17, "lower_mark_eV": -3.6, "upper_mark_eV": -0.1}, "Pt 5d": {"electrons_per_atom": 9.5, "centre_eV": -3.3, "lower_mark_eV": -4.0, "upper_mark_eV": -2.1}}, "states_at_the_fermi_level_per_eV_per_atom": 0.49, "mean_states_per_eV_per_atom_in_ranges_from_the_fermi_level": {"−1.5 to 0 eV": 0.47, "−0.3 to 0 eV": 0.55, "0 to 0.3 eV": 0.39, "0 to 1.5 eV": 0.38}, "shares_at_the_fermi_level_percent": {"Y 4d": 29, "Pt 5d": 3, "the rest": 68}, "states_at_the_fermi_level_per_eV_per_atom_of_its_element": {"Y 4d": 1.84, "Pt 5d": 0.2}}, "ground_state": {"method": "r²SCAN", "program": "our DFT code", "energy_above_hull_meV_per_atom": 36, "magnetic_order": "none"}, "notes_on_the_results": {"notes": ["Within 1.5 eV of the Fermi level the density of states, per eV and atom and averaged over about 0.1 eV, is highest (0.56) at −0.20 eV. Within 1.5 eV of the Fermi level it is lowest (0.32) at +1.10 eV.", "The rest of the states lies in shells that aren't named, such as most elements' outer s, or in no orbital, as between the atoms. At the Fermi level it is so large that the named shells are a poor description. Most metals' empty p shells aren't projected on, so their neighbours' counts and shares take in part of that weight."]}, "run_times": {"this_property": ["Our DFT code, r²SCAN single point with density of states (13 atoms, 245 k-points, 1,690-point k-mesh for the density of states): 56 s on 16 vCPUs (AMD EPYC)."]}}